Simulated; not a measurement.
{"material": "Pm-3m Ti₃AlN(100) on I-42m Cu₂ZnSiTe₄(001)", "family": "metals on semiconductors and insulators", "design": {"substrate": "Cu2ZnSiTe4", "film": "Ti3AlN", "fit": 1}, "method": "One abrupt interface between two stoichiometric slabs in vacuum, at 0 K, with the film strained to the substrate. Indices are on the axes of each space group's standard setting. Each crystal was relaxed beforehand in r²SCAN+rVV10 in VASP. The learned potential PET-MAD ranked its faces and endings, and with D3 chose the arrangement, and but for magnetic metals and some other magnets set the film's thinning and inner displacements and each slab's far face, which DFT holds as they are. r²SCAN+rVV10 in our DFT code (PAW, 480 eV, dipole correction) relaxed up to 6 Å on each side of the interface, and the same atoms of each slab alone, for up to three pairs of endings. The values are those of the pair with the highest work of separation less the cost of its two cuts, which is the potential's less what the bare slabs gain in DFT. Band edges are those of the unstrained bulk crystals in HSE06, plus any spin–orbit shift from r²SCAN in VASP, lined up by the atoms' potentials in each slab's middle, and followed to the interface along any field there.", "check_against_measurements": {"summary": "The barriers were compared with published measurements on 249 pairs, whatever face was measured and with a pair's two barriers related by its measured gap, and were 0.45 eV off for electrons and 0.53 for holes (root mean square), with the largest misses on wide gaps. Their differences between two substrates under one metal beat predicting none, though for electrons only narrowly without the gaps of over 5 eV, but those between two metals on one substrate didn't: they were 0.44 eV off against 0.38, though 70% of those measured at 0.2 eV or more had the right sign. The works were compared with those of 62 pairs, mostly from liquid drops on ceramics or glass and then raised by 28% (the median by which the solid metals' calculated surface energies exceed their liquids' measured surface tensions), and were 0.76 J/m² too high on average, most of all on nitrides, SiC and diamond, and their differences were worse than predicting none (1.04 against 0.54 J/m²). The dipole is unchecked. Where two metals' barriers were calculated to differ by 0.65 eV or more, the measured difference was typically a third of that, so a ranking of metals is the calculation's, and may not hold in real contacts. The 25 electron barriers that were calculated at 0.6 eV or less, with 1.5 eV or more for holes, were 0.5 eV too low on average. About a fifth of the library was added after this comparison: most of its magnets, ordered alloys and semimetals, every crystal of over 24 atoms, and those with Pr, Nd or a noble gas. Eleven electron barriers with those metals, seven of them Cr's, were then 0.77 eV off, or 0.43 without Cr on BN, which was 2.2 eV too low. Three more were stopped unfinished.", "properties": {"electron barrier": {"bar": "missed, with an error in a change of substrate of 0.63 eV, against a bar of 0.40 and 1.31 for predicting no change", "least_change_taken_as_resolved": "0.65 eV"}, "hole barrier": {"bar": "missed, with an error in a change of substrate of 0.80 eV, against a bar of 0.40 and 1.71 for predicting no change", "least_change_taken_as_resolved": "0.8 eV"}}, "failed": {"a barrier's change between two metals on one substrate": "an error of 0.44 eV, against a bar of 0.40 and 0.38 for predicting no change", "work of separation": "an error in a change of 1.04 J/m², against a bar of 0.45 and 0.54 for predicting no change"}}, "warnings": ["Nothing tests how far the two crystals would react in time, or whether this interface could be grown. Other faces, endings or oxygen contents can give very different values."], "caution": "Some of these results are doubtful; see the notes after them.", "substrate": {"formula": "Cu2ZnSiTe4", "space_group": "I-42m", "lattice_lengths_A": [5.952, 5.952, 11.845], "face": "(001)", "cells_in_the_ending": 1, "outer_planes_before_relaxing": "Cu, Te₂ at 1.4 Å, ZnSi at 3.0 Å (the cut goes through a plane of Cu₂, and leaves it partly filled, with Cu)", "on_the_relaxed_bare_face": "each element's outermost atom lies at a depth of 0.0 Å for Te, 0.9 Å for Cu, 1.5 Å for Zn and 1.6 Å for Si", "hse06_gap_eV": 0.88, "r2scan_rvv10_gap_without_spin_orbit_coupling_eV": 0.5, "spin_orbit_coupling_included": true, "bare_ionisation_energy_eV": 5.05, "bare_electron_affinity_eV": 4.17}, "film": {"formula": "Ti3AlN", "space_group": "Pm-3m", "lattice_lengths_A": [4.11, 4.11, 4.11], "face": "(100)", "cells_in_the_ending": 1, "outer_planes_before_relaxing": "TiAl, Ti₂N at 2.1 Å", "on_the_relaxed_bare_face": "each element's outermost atom lies at a depth of 0.0 Å for Ti, 0.1 Å for Al and 2.0 Å for N", "note": "The lattice lengths are the unstrained crystal's, and the bare levels the strained film's.", "bare_work_function_eV": 3.94}, "fit": "2 cells of Ti₃AlN(100) on 1 of Cu₂ZnSiTe₄(001), with [01-1] along [100], in 35.4 Å² and 62 atoms; the film is strained by +2.4% and +2.4% in the plane and −2.1% along its normal", "values": {"electron_barrier_eV": 0.41, "hole_barrier_eV": 0.46, "work_of_separation_J_per_m2": 1.63, "shortest_distance_across_A": 2.53, "interface_dipole_eV": -0.64}, "standard_errors": {}, "definitions": {"electron_barrier_eV": "The substrate's conduction edge less the Fermi level.", "hole_barrier_eV": "The Fermi level less the substrate's valence edge.", "work_of_separation_J_per_m2": "The energy to part the interface into two relaxed slabs, with the film still strained.", "shortest_distance_across_A": "The shortest distance between an atom of the substrate and one of the film.", "interface_dipole_eV": "How far joining raises the film's levels against the substrate's, from where a common vacuum level puts them."}, "search": ["the learned potential PET-MAD, with D3's dispersion, relaxed 32 placings of 2 pairs of endings, and has a work of separation of 1.72 J/m² for this one", "Cu₂ZnSiTe₄ ends, before relaxing and in one cell of its face, in Cu, Te₂ at 1.4 Å, ZnSi at 3.0 Å (the cut goes through a plane of Cu₂, and leaves it partly filled, with Cu)", "Ti₃AlN ends, before relaxing and in one cell of its face, in TiAl, Ti₂N at 2.1 Å"], "other_endings": ["in the same DFT with Ti₃AlN ending in Ti₂N, TiAl at 2.1 Å, which ranks 0.06 J/m² behind: electron barrier 0.31 eV, hole barrier 0.57 eV, dipole −0.62 eV and work of separation 1.60 J/m², with a bare work function of 3.86 eV for Ti₃AlN and N–Cu nearest across (its joined cell's furthest atom, of Cu, moved 2.14 Å; less sure, for a rearranged joined cell and a rearranged bare slab)"], "bonding": "shortest distance across 2.53 Å (Al–Cu, the film's atom first); contacts within 1.17 times their covalent radii and 0.7 Å of both atoms' shortest: Al–Cu 5.6 per nm² at 2.53–2.59 Å, Ti–Cu 5.6 per nm² at 2.57 Å, Ti–Te 11.3 per nm² at 2.96–3.00 Å", "structure": {"cell_A": [[5.952, 0.0, 0.0], [0.0, 5.952, 0.0], [0.0, 0.0, 48.0]], "symbols": "Cu Te Te Zn Si Te Te Cu Cu Te Te Zn Si Te Te Cu Cu Te Te Zn Si Te Te Cu Cu Te Te Zn Si Te Te Cu Ti Ti N Ti Al Ti Ti N Ti Al Ti Ti N Ti Al Ti Ti N Ti Al Ti Ti N Ti Al Ti Ti N Ti Al", "substrate_atoms": 32, "positions_from_the_learned_potential_A": [[2.96, 0.04, 7.28], [1.22, 4.36, 7.42], [4.75, 1.61, 7.42], [2.97, 2.97, 8.92], [5.95, 5.95, 8.99], [4.49, 4.51, 10.52], [1.46, 1.44, 10.52], [5.95, 2.98, 11.95], [2.98, 5.95, 11.95], [4.42, 1.54, 13.38], [1.54, 4.42, 13.38], [5.95, 5.95, 14.91], [2.98, 2.98, 14.91], [1.54, 1.54, 16.45], [4.42, 4.42, 16.45], [2.98, 5.95, 17.87], [5.95, 2.98, 17.87], [1.44, 4.51, 19.3], [4.51, 1.44, 19.3], [2.98, 2.98, 20.83], [5.95, 5.95, 20.83], [4.51, 4.51, 22.37], [1.44, 1.44, 22.37], [5.95, 2.98, 23.8], [2.98, 5.95, 23.8], [4.41, 1.54, 25.26], [1.54, 4.41, 25.22], [0.02, 5.95, 26.71], [2.96, 3.0, 26.83], [1.53, 1.41, 28.45], [4.56, 4.43, 28.46], [1.59, 4.38, 29.28], [4.53, 1.44, 40.39], [1.55, 1.43, 40.39], [3.04, 5.9, 40.72], [3.04, 5.9, 38.58], [3.04, 2.93, 38.58], [4.53, 1.44, 36.56], [1.55, 1.44, 36.56], [3.04, 5.9, 36.58], [3.04, 5.9, 34.58], [3.04, 2.93, 34.58], [4.52, 1.44, 32.57], [1.54, 1.42, 32.66], [3.04, 5.9, 32.56], [3.13, 0.03, 30.54], [3.02, 2.94, 30.83], [1.55, 4.41, 40.39], [4.53, 4.41, 40.39], [0.06, 2.92, 40.72], [0.06, 2.93, 38.58], [0.06, 5.9, 38.58], [1.55, 4.41, 36.56], [4.53, 4.41, 36.56], [0.06, 2.93, 36.58], [0.06, 2.93, 34.58], [0.06, 5.9, 34.59], [1.55, 4.41, 32.6], [4.54, 4.43, 32.66], [0.06, 2.92, 32.56], [5.93, 2.84, 30.54], [0.08, 5.88, 30.79]], "relaxed_positions_A": [[2.96, 0.04, 7.28], [1.22, 4.36, 7.42], [4.75, 1.61, 7.42], [2.97, 2.97, 8.92], [5.95, 5.95, 8.99], [4.49, 4.51, 10.52], [1.46, 1.44, 10.52], [5.95, 2.98, 11.95], [2.98, 5.95, 11.95], [4.42, 1.54, 13.38], [1.54, 4.42, 13.38], [5.95, 5.95, 14.91], [2.98, 2.98, 14.91], [1.54, 1.54, 16.45], [4.42, 4.42, 16.45], [2.98, 5.95, 17.87], [5.95, 2.98, 17.87], [1.44, 4.51, 19.3], [4.51, 1.44, 19.3], [2.98, 2.98, 20.83], [5.95, 5.95, 20.83], [4.51, 4.51, 22.37], [1.44, 1.44, 22.37], [5.95, 2.98, 23.8], [2.98, 5.95, 23.8], [4.38, 1.57, 25.26], [1.54, 4.41, 25.18], [0.01, 5.95, 26.66], [2.93, 3.03, 26.87], [1.54, 1.31, 28.48], [4.65, 4.42, 28.48], [1.52, 4.44, 29.29], [4.53, 1.43, 40.44], [1.56, 1.43, 40.43], [3.05, 5.89, 40.76], [3.04, 5.9, 38.62], [3.05, 2.92, 38.63], [4.53, 1.43, 36.61], [1.56, 1.43, 36.61], [3.04, 5.9, 36.63], [3.05, 5.9, 34.61], [3.05, 2.92, 34.62], [4.51, 1.45, 32.63], [1.54, 1.4, 32.69], [3.05, 5.89, 32.58], [3.15, -0.0, 30.58], [3.03, 2.94, 30.77], [1.56, 4.4, 40.44], [4.53, 4.4, 40.43], [0.07, 2.91, 40.76], [0.07, 2.92, 38.62], [0.07, 5.9, 38.63], [1.56, 4.41, 36.61], [4.53, 4.41, 36.61], [0.07, 2.92, 36.63], [0.06, 2.91, 34.61], [0.07, 5.89, 34.62], [1.58, 4.39, 32.7], [4.56, 4.42, 32.69], [0.08, 2.91, 32.58], [5.97, 2.81, 30.58], [0.08, 5.88, 30.78]], "largest_force_eV_per_A": 0.028}, "notes_on_the_results": {"known_limit": "Against measurements of liquid metals on crystals with a gap, this method's works of separation did worse than predicting no change. They are those of ideal, clean faces, and can be many times the measured ones, above all on diamond, SiC and nitrides. Our DFT code often warns that a k-mesh, which is shifted off Γ, lacks the crystal's symmetry. For 107 bulk crystals with that warning, the HSE06 gaps were within 0.1 eV of VASP's. Its effect on the slabs is untested. ", "warnings": ["Cu₂ZnSiTe₄'s bare levels, and so the dipole, are those of its partly filled plane, and may be far from a real surface's. So may the line-up, where the crystals hardly bond.", "The joined cell has rearranged, moving an atom of Cu in Cu₂ZnSiTe₄ by 2.2 Å, and another search could end elsewhere.", "Alone, the slab of Cu₂ZnSiTe₄ has rearranged, moving an atom of Cu by 2.4 Å. Its bare levels are that slab's, and the work is measured against it."]}, "run_times": ["structure search with the learned potential PET-MAD and D3 (62 atoms): 195 s on 16 vCPUs (Intel Xeon).", "r²SCAN+rVV10 potentials and edges of a bulk crystal in our DFT code (8 atoms): 8 s on 16 vCPUs (AMD EPYC).", "HSE06 band edges of a bulk crystal in our DFT code (8 atoms): 17 s on 16 vCPUs (AMD EPYC).", "r²SCAN+rVV10 relaxation of a slab in our DFT code, 5 runs (30 to 62 atoms): 62 to 677 s each on 16 vCPUs (Intel Xeon).", "r²SCAN+rVV10 single point of a slab in our DFT code, 5 runs (30 to 62 atoms): 42 to 238 s each on 16 vCPUs (Intel Xeon)."]}